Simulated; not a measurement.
{"formula": "La10In3Te3", "space_group": "P-62m", "property": "a calculation that gave no result", "of": {"calculation": "small strains"}, "method": {"name": "small strains, for the crystal as relaxed in r²SCAN", "program": "The DFT code for the ground state"}, "caution": "The crystal's structure or ground state is in some doubt; see the notes after the results.", "structure": {"cell": {"a": 9.593, "c": 6.784}, "sites": [["La", "3f", 0.2517, 0, 0], ["La", "3g", 0.7509, 0, 0.5], ["La", "4h", "1/3", "2/3", 0.2594], ["In", "3f", 0.6127, 0, 0], ["Te", "3g", 0.3822, 0, 0.5]], "relaxed_in": "r²SCAN", "starting_structure": "a guess, made by putting other elements into a known structure and scaling its cell"}, "ground_state": {"method": "r²SCAN", "program": "dft", "energy_above_hull_meV_per_atom": 58, "magnetic_order": "ferromagnetic"}, "notes_on_the_results": {"notes": ["A strained cell's electrons did not reach self-consistency.", "The remaining notes are on the crystal's structure and ground state.", "DFT often gives a metal weak moments that the real one lacks, so this one's may not be real.", "In its magnetic order, a distortion shifts atoms by up to 0.03 Å, which is averaged out in the structure that is given."]}, "run_times": {"this_calculation": ["r²SCAN relaxation in a fixed cell for the elastic constants, 3 runs (16 atoms, 490 k-points, spin-polarised): from 2.4 min (4 steps) to 12 min (5 steps) on 16 vCPUs, summing to 18 min.", "r²SCAN relaxation in a fixed cell for the elastic constants, 3 runs (16 atoms, 490 k-points, spin-polarised): from 13 min (5 steps) to 2.1 h (7 steps) on 16 vCPUs (Intel Xeon), summing to 3.6 h.", "r²SCAN relaxation in a fixed cell for the elastic constants, with its SCF unconverged, 4 runs (16 atoms, 490 k-points, spin-polarised): 5.3 to 37 min each on 16 vCPUs, summing to 63 min.", "Together these used 79 vCPU-hours."]}}